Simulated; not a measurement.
{"series": "Pairs of Al on a site of La with a defect on a site of O in hexagonal La2O3, at the charge 0", "what_changes": "the partner", "about": "These values are gathered from the members' own records, and the series may have further members that aren't given here. A pair of members is compared in the methods that have both. The methods disagree on it if two put it in opposite orders, each by more than any stated margin, and it's otherwise too close to tell if one is within that margin. Signs are counted likewise. A percentage is null where the mean size is within the margin. Agreement between methods doesn't show that they're right.", "quantities": [{"quantity": "the relaxation volume, in Å³", "methods_and_checks": ["Plane-wave PAW DFT, from supercells' stresses, with each method on its own lattice. Against measurements, and as a share of their mean size, HSE06 missed the volumes of 12 dopants in Si, Ge, GaAs and diamond by 20% on average, the pressure shifts of 16 levels in Si, Ge, GaAs and InP by 19%, and the traceless dipoles of 6 defects in Si and diamond by 26%, with every clear sign right. Most of those levels' shifts are largely the band's own. No other host was checked, and so no oxide or nitride."], "members": [{"member": "F on a site of O", "HSE06": -0.7, "DD-r²SCAN": -2.7, "r²SCAN": -2.7}, {"member": "a vacancy of O", "HSE06": -0.8, "DD-r²SCAN": -1.9, "r²SCAN": -1.9}], "agreement": {"margin": 0.7, "all methods": {"on_each_member's_sign": {"agree": 1, "disagree": 0, "too_close_to_tell": 1}, "on_each_pair's_order": {"agree": 0, "disagree": 0, "too_close_to_tell": 1}}, "DD-r²SCAN against HSE06": {"on_each_member's_sign": {"agree": 1, "disagree": 0, "too_close_to_tell": 1}, "on_each_pair's_order": {"agree": 0, "disagree": 0, "too_close_to_tell": 1}, "mean_difference": -1.55, "mean_absolute_difference_as_percent_of_the_mean_size": 206.7, "mean_absolute_difference_in_changes_between_members_as_percent_of_their_mean_size": null}, "r²SCAN against HSE06": {"on_each_member's_sign": {"agree": 1, "disagree": 0, "too_close_to_tell": 1}, "on_each_pair's_order": {"agree": 0, "disagree": 0, "too_close_to_tell": 1}, "mean_difference": -1.55, "mean_absolute_difference_as_percent_of_the_mean_size": 206.7, "mean_absolute_difference_in_changes_between_members_as_percent_of_their_mean_size": null}}}]}